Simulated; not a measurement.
{"formula": "Rb4BeO3", "space_group": "P-1", "property": "Bader charges", "method": {"name": "r²SCAN, with Bader's analysis of the density", "program": "our DFT code", "known_error": "In our tests on over 100 crystals, our DFT code's and VASP's mean charges of an element differed by 0.01 e in the median, and by about 0.3 e at most, in perchlorates, where our DFT code's match a calculation with all the electrons."}, "notes": ["A Bader charge is not an oxidation state: in a salt it's usually smaller, and in an alloy it also counts how the atoms share the space.", "Our own script averages the atoms' charges, and gives any maximum of the density on a bond between two like atoms of a non-metal or metalloid to those atoms.", "The remaining notes are on the crystal's structure and ground state.", "The gap in r²SCAN is typically 20 to 30% too narrow, by our tests."], "values": {"mean_charges_e": {"Rb": 0.79, "Be": 1.72, "O": -1.63}, "mean_basin_volumes_Å3": {"Rb": 25.5, "Be": 1.7, "O": 19.4}}, "structure": {"cell": {"a": 6.551, "b": 6.576, "c": 8.703, "alpha": 71.66, "beta": 78.11, "gamma": 66.19}, "sites": [["Rb", "2i", 0.1395, 0.2931, 0.1394], ["Rb", "2i", 0.2551, 0.9679, 0.605], ["Rb", "2i", 0.2767, 0.5556, 0.4032], ["Rb", "2i", 0.3027, 0.8029, 0.0029], ["Be", "2i", 0.3095, 0.3052, 0.7669], ["O", "2i", 0.0761, 0.2756, 0.7985], ["O", "2i", 0.328, 0.5217, 0.7971], ["O", "2i", 0.4742, 0.8789, 0.2987]], "relaxed_in": "r²SCAN", "starting_structure": "a guess, made by putting other elements into another crystal's structure, and relaxing or resizing it with learned potentials"}, "ground_state": {"method": "r²SCAN", "program": "our DFT code", "energy_above_hull_meV_per_atom": 0, "magnetic_order": "none"}, "run_times": {"this_property": ["Our DFT code, r²SCAN single point with Bader charges (16 atoms, 140 k-points): 14 s on 16 vCPUs (Intel Xeon)."]}}